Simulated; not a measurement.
{"formula": "YAuGa", "space_group": "Imm2", "property": "Bader charges", "method": {"name": "r²SCAN, with Bader's analysis of the density", "program": "our DFT code", "known_error": "In our tests on over 100 crystals, our DFT code's and VASP's mean charges of an element differed by 0.01 e in the median, and by about 0.3 e at most, in perchlorates, where our DFT code's match a calculation with all the electrons."}, "notes": ["A Bader charge is not an oxidation state: in a salt it's usually smaller, and in an alloy it also counts how the atoms share the space.", "Our own script averages the atoms' charges, and gives any maximum of the density on a bond between two like atoms of a non-metal or metalloid to those atoms.", "Electrons between the atoms, as in an electride, count as an atom's unless the density has a maximum there.", "The values leave out spin–orbit coupling."], "structure": {"cell": {"a": 4.492, "b": 7.075, "c": 7.771}, "sites": [["Y", "2a", 0, 0, 0], ["Y", "2b", 0, 0.5, 0.0524], ["Au", "4d", 0, 0.2265, 0.3613], ["Ga", "4d", 0, 0.3011, 0.6931]], "relaxed_in": "r²SCAN", "starting_structure": "a guess, made by putting other elements into another crystal's structure, and relaxing or resizing it with learned potentials"}, "values": {"mean_charges_e": {"Y": 1.76, "Au": -1.48, "Ga": -0.28}, "mean_basin_volumes_Å3": {"Y": 15.5, "Au": 27.2, "Ga": 19.0}}, "ground_state": {"method": "r²SCAN", "program": "our DFT code", "energy_above_hull_meV_per_atom": 0, "magnetic_order": "none"}, "run_times": {"this_property": ["Our DFT code, r²SCAN single point with Bader charges (6 atoms, 768 k-points): 31 s on 4 vCPUs (AMD EPYC)."]}}